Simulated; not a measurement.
{"series": "Cu at the grain boundaries of Ta (bcc)", "what_changes": "the boundary", "about": "These values are gathered from the members' own records, and the series may have further members that aren't given here. A pair of members is compared in the methods that have both. The methods disagree on it if two put it in opposite orders, each by more than any stated margin, and it's otherwise too close to tell if one is within that margin. Signs are counted likewise. A percentage is null where the mean size is within the margin. Agreement between methods doesn't show that they're right.", "quantities": [{"quantity": "segregation energy, in eV: the guest's lowest form at the boundary less its lowest in the bulk, so negative where it's bound", "methods_and_checks": ["r²SCAN relaxations, from a learned potential's search, with the other methods as single points on those structures, scaled to their own lattices. They're at 0 K, with one guest in a small periodic cell. In our tests on 14 cases in metals, twice the area moved the lowest segregation energy by 0.04 eV on average (6% of the mean size, and at most 0.20 eV), and the change in the work of separation by 0.05 eV on average (5% of the mean size, and at most 0.39 eV). Harder searches on other potentials found a form over 0.05 eV lower, in the bulk or at the boundary, in none of 40 random cases, and on the faces in 1 of 40. This sort missed its lab check, of segregation energies in metals. Differences between guests' enthalpies in one metal were off by 0.43 eV, or 139% of their measured size. The median of three of our higher-energy boundaries stood for a polycrystal. Ours is the lowest site's energy at 0 K, while a measurement is made hot, and averages over many sites."], "members": [{"member": "Σ3 (112)[1-10] symmetric tilt boundary", "r²SCAN": -0.07, "PBEsol": -0.06, "RPBE": -0.07}, {"member": "Σ3 (111)[1-10] symmetric tilt boundary", "r²SCAN": -1.36, "PBEsol": -1.26, "RPBE": -1.18}, {"member": "Σ5 (310)[001] symmetric tilt boundary", "r²SCAN": -0.81, "PBEsol": -0.83, "RPBE": -0.73}], "agreement": {"margin": 0.05, "all methods": {"on_each_member's_sign": {"agree": 3, "disagree": 0}, "on_each_pair's_order": {"agree": 3, "disagree": 0}}, "PBEsol against r²SCAN": {"on_each_member's_sign": {"agree": 3, "disagree": 0}, "on_each_pair's_order": {"agree": 3, "disagree": 0}, "mean_difference": 0.03, "mean_absolute_difference_as_percent_of_the_mean_size": 5.8, "mean_absolute_difference_in_changes_between_members_as_percent_of_their_mean_size": 9.3}, "RPBE against r²SCAN": {"on_each_member's_sign": {"agree": 3, "disagree": 0}, "on_each_pair's_order": {"agree": 3, "disagree": 0}, "mean_difference": 0.0867, "mean_absolute_difference_as_percent_of_the_mean_size": 11.6, "mean_absolute_difference_in_changes_between_members_as_percent_of_their_mean_size": 14.0}}}, {"quantity": "change in the ideal work of separation, in eV for each guest, when the boundary is parted into two free faces, with the guest in its lowest form on or just under either face", "methods_and_checks": ["r²SCAN relaxations, from a learned potential's search, with the other methods as single points on those structures, scaled to their own lattices. They're at 0 K, with one guest in a small periodic cell. In our tests on 14 cases in metals, twice the area moved the lowest segregation energy by 0.04 eV on average (6% of the mean size, and at most 0.20 eV), and the change in the work of separation by 0.05 eV on average (5% of the mean size, and at most 0.39 eV). Harder searches on other potentials found a form over 0.05 eV lower, in the bulk or at the boundary, in none of 40 random cases, and on the faces in 1 of 40. This sort passed its lab check, of the sign of a guest's effect on cohesion in metals. Most of those measurements are loose, and the size of the change is unchecked."], "members": [{"member": "Σ3 (112)[1-10] symmetric tilt boundary", "note": "In r²SCAN, on the faces, the cell without the guest is magnetic, which may be an artefact.", "r²SCAN": -1.32, "PBEsol": -1.29, "RPBE": -1.35}, {"member": "Σ3 (111)[1-10] symmetric tilt boundary", "note": "In r²SCAN, on the faces, the cell without the guest is magnetic, which may be an artefact.", "r²SCAN": 0.02, "PBEsol": -0.01, "RPBE": -0.15}, {"member": "Σ5 (310)[001] symmetric tilt boundary", "note": "In r²SCAN, on the faces, the cell without the guest is magnetic, which may be an artefact. ", "r²SCAN": -0.51, "PBEsol": -0.41, "RPBE": -0.56}], "agreement": {"margin": 0.05, "all methods": {"on_each_member's_sign": {"agree": 2, "disagree": 0, "too_close_to_tell": 1}, "on_each_pair's_order": {"agree": 3, "disagree": 0}}, "PBEsol against r²SCAN": {"on_each_member's_sign": {"agree": 2, "disagree": 0, "too_close_to_tell": 1}, "on_each_pair's_order": {"agree": 3, "disagree": 0}, "mean_difference": 0.0333, "mean_absolute_difference_as_percent_of_the_mean_size": 8.6, "mean_absolute_difference_in_changes_between_members_as_percent_of_their_mean_size": 9.7}, "RPBE against r²SCAN": {"on_each_member's_sign": {"agree": 2, "disagree": 0, "too_close_to_tell": 1}, "on_each_pair's_order": {"agree": 3, "disagree": 0}, "mean_difference": -0.0833, "mean_absolute_difference_as_percent_of_the_mean_size": 13.5, "mean_absolute_difference_in_changes_between_members_as_percent_of_their_mean_size": 10.4}}}]}